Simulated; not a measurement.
{"formula": "Ba3UZrS6", "space_group": "R-3c", "property": "orbital make-up of the electronic states", "method": {"name": "r²SCAN+rVV10, with Löwdin's projections of the states", "program": "our DFT code", "known_error": "In our tests on 61 crystals, our DFT code and VASP agreed within 0.05 eV on a centre and 1 point on a share nine times in ten, but another choice of orbitals often changes a share by 10 to 60% of itself, and typically moves a centre by 0.1 eV, or by 0.3 for an early metal's d and 0.7 for a metal's p."}, "notes": ["Our DFT code projects the states on free atoms' orbitals, made orthogonal by Löwdin's method, and our own script averages over energy, so counts and shares are approximate.", "A shell's centre is the mean energy of the middle 80% of its filled states, over all its element's atoms, and its marks are the means around their 10% and 90% points. Its count includes its share of the bonds, so a formally empty shell has one too.", "Energies are from the valence-band top, and states are counted down to −12 eV, or −17 for Ba 5p, U 6d, Zr 4d and S 3p. A shell may have gaps between its marks, so its centre is a mean and needn't be a level. Weight in a distant band can pull a mark far out, and the centre too.", "In reality the 5f states of U are much changed by spin–orbit coupling and by correlation, which are left out, so their figures are only a rough guide.", "The shares of the highest filled and the lowest empty state are means over any states that are degenerate with them. Those within 0.3 eV can differ, since a flatter band nearby can outweigh that state.", "The rest of the states lies in shells that aren't named, such as most elements' outer s, or in no orbital, as between the atoms. Most metals' empty p shells aren't projected on, so their neighbours' counts and shares take in part of that weight.", "The empty d shell of Ba is projected on for the shares, and not for the counts.", "The d shells of Ba and U are wide enough to take in part of the neighbours' states, so their weight in the filled states can be too high.", "These states are calculated without spin–orbit coupling, which would split Ba 5p.", "The remaining notes are on the crystal's structure and ground state.", "A partly filled 5f shell has several states in r²SCAN, and a calculation can end in one that is up to 0.1 eV per atom above the lowest, with another gap and another ranking of the magnetic orders.", "The ground state's moments on uranium are the spins alone, without the orbital moments that spin–orbit coupling brings. The real moments on uranium, and their order, may be quite different, or they may vanish.", "r²SCAN puts the filled 5f levels of uranium too high and the empty ones too low, so the real gap may be much wider than r²SCAN's.", "r²SCAN+rVV10 can choose the wrong magnetic order, or give one to a crystal that really has none."], "caution": "The crystal's structure or ground state is in some doubt; see the notes after the results.", "structure": {"cell": {"a": 12.205, "c": 13.667}, "sites": [["Ba", "18e", 0.3745, 0, 0.25], ["U", "6a", 0, 0, 0.25], ["Zr", "6b", 0, 0, 0], ["S", "36f", 0.0252, 0.1828, 0.387]], "relaxed_in": "r²SCAN+rVV10", "starting_structure": "a guess, made by putting other elements into another crystal's structure, and relaxing or resizing it with learned potentials"}, "values": {"filled_shells": {"Ba 5p": {"electrons_per_atom": 6.0, "centre_eV": -13.96, "lower_mark_eV": -14.7, "upper_mark_eV": -12.8}, "U 6d": {"electrons_per_atom": 2.3, "centre_eV": null, "lower_mark_eV": null, "upper_mark_eV": -1.0}, "U 5f": {"electrons_per_atom": 3.1, "centre_eV": -0.6, "lower_mark_eV": -3.0, "upper_mark_eV": -0.1}, "Zr 4d": {"electrons_per_atom": 2.8, "centre_eV": null, "lower_mark_eV": null, "upper_mark_eV": -0.3}, "S 3p": {"electrons_per_atom": 5.0, "centre_eV": -3.79, "lower_mark_eV": -5.0, "upper_mark_eV": -2.7}}, "shares_within_0.3_eV_of_the_valence_band_top_percent": {"U 5f": 51, "Zr 4d": 18, "U 6d": 11, "S 3p": 10, "Ba 5d": 6, "the rest": 4}, "shares_within_0.3_eV_of_the_conduction_band_bottom_percent": {"Zr 4d": 34, "Ba 5d": 31, "U 5f": 13, "S 3p": 7, "U 6d": 7, "the rest": 7}, "shares_of_the_highest_filled_state_percent": {"Zr 4d": 39, "U 6d": 21, "S 3p": 17, "U 5f": 10, "Ba 5d": 8, "the rest": 6}, "shares_of_the_lowest_empty_state_percent": {"Ba 5d": 36, "Zr 4d": 31, "U 5f": 12, "U 6d": 7, "S 3p": 6, "the rest": 9}}, "ground_state": {"method": "r²SCAN+rVV10", "program": "our DFT code", "energy_above_hull_meV_per_atom": 0, "magnetic_order": "ferrimagnetic", "kind_of_order_is_decided_in_this_method": false}, "notes_on_the_results": {"notes": ["Part of U 6d lies far down, among the s bands, which pull its lower mark down to −13.6 eV, and can pull its centre too, which comes out at −5.15 eV, so neither is given as a value.", "Part of Zr 4d lies far down, among the s bands, which pull its lower mark down to −10.4 eV, and can pull its centre too, which comes out at −3.97 eV, so neither is given as a value.", "The highest energy at which Ba 5p holds most of the states is −13.54 eV, with no empty range between that and the next filled states.", "The remaining notes are on the crystal's structure and ground state.", "The magnetic order is undecided, since the states that were compared may fill their orbitals differently. Its opposed U moments are equal, as in an antiferromagnet, and it counts as ferrimagnetic only because the cell that was calculated lacks the symmetry that relates their sites in the structure that is given.", "In its magnetic order, a distortion shifts atoms by up to 0.02 Å, which is averaged out in the structure that is given.", "The ground state's band edges weren't searched for again with spin–orbit coupling, so its gap with that may be too wide."]}, "run_times": {"this_property": ["Our DFT code, r²SCAN+rVV10 single point with density of states, 2 runs (44 atoms, 36 k-points, 175-point k-mesh for the density of states, spin-polarised): 8.1 to 27 min each on 16 vCPUs.", "Of these, the runs added for the analysis of the shells (methods run: r²SCAN+rVV10) used 2.2 vCPU-hours.", "Of these, the runs added for the analysis of the band edges (methods run: r²SCAN+rVV10) used 7.1 vCPU-hours.", "A calculation may also rest on runs that weren't added for it."]}}